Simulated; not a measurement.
{"property": "nucleation of a metal on a surface: a small cluster, flat against heaped", "metal": "Ag", "atoms": 6, "substrate": "W(110)", "series": ["Ag clusters on W(110), by the number of atoms", "Clusters of 6 atoms on W(110), by the metal", "Clusters of 6 Ag atoms, by the substrate"], "slab": "The slab was cut from the bulk crystal, and its lowest 48 atoms are held. Its cell has 96 atoms.", "method": "Plane-wave PAW DFT, with a dipole correction, a 3×3 k-mesh and 0.15 eV of Gaussian smearing, from which the energies are extrapolated to none. r²SCAN+rVV10 (cutoff 450 eV) chose the structures. RPBE (420 eV) and PBEsol (420 eV) relaxed those again wherever they give a value, with no wider search. Each of these has its own lattice constant. In the DFT code each final energy had a search for lower electronic states with collinear spins, which doesn't try every magnetic order. There is no spin–orbit, zero-point or thermal term, and no vibrations were calculated. The free atom is in each method's lowest state, which needn't be the real atom's.", "search": "The learned potentials PET-MAD-S v1.6.0 and PET-OMat-S v1.0.0 (with D3) relaxed 200 random, grown and altered starts, and any that split or came within 4.3 Å of its periodic image was dropped. r²SCAN+rVV10 at 450 eV on a 2×2 k-mesh shifted off Γ began to relax 21 of their low structures, and went on with 8, of which 4 had the full settings. A potential also chose some of the relaxations' steps, but every structure here ends on DFT's own forces (at most 0.06 eV/Å, or 0.08 in the other relaxed methods).", "definitions": "A cluster is heaped if an atom sits on top of others, or stands over 1.2 Å above one and clearly further from the slab, so an upright one counts. Any other is called flat, and can be tilted, puckered or even three-dimensional. Either may be a saddle. One under which a bond of the slab has parted counts apart, as reacted. Reactions, alloying and defects weren't searched for. But for their difference, the energies are of the lower of flat and heaped, and a positive binding is a gain.", "known_errors": "This method missed our own marks against measurements. In r²SCAN+rVV10, dimers' binding on metals had a median error of 47% (0.09 eV; always guessing the measured median gives 34%), too strong in 6 of 14, with the right sign in 10 of 11 changes over 0.1 eV. Lone atoms' binding, nearly all on metals, had a median error of 26% (0.53 eV; always guessing the measured median gives 15%), too strong in 21 of 26, with the right sign in 48 of 62 changes over 0.1 eV. Whether the flat cluster of six is the lower gave the observed wetting in 50 of 59 pairs, and wrongly said 'wets' in 9 and 'does not wet' in 0, while guessing that metals alone are wetted gets 50. No nitride, silica or passivated face was among these. A search of twice the effort from another seed, on 25 random pairs of this sort, ended over 0.1 eV lower for 8 of 129 structures and as much higher for 1 (by at most 1.2 eV, or 11% of that one's binding against free atoms). It found 6 forms that the first hadn't, and missed 3. With a denser mesh (and a metal one layer thicker) or a wider sheet, the binding per atom of 12 clusters of four against free atoms moved by at most 0.09 eV (2%). Heaped less flat moved by at most 0.11 eV (10% of its mean size), but for one case whose new search missed the lowest heap, by 2.0 eV.", "energies_eV": {"heaped less flat, for the whole cluster (positive if flat is lower)": {"r²SCAN+rVV10": 0.86, "RPBE": 0.65, "PBEsol": 0.87}, "binding per atom, against lone adatoms": {"r²SCAN+rVV10": 0.13, "RPBE": 0.02, "PBEsol": 0.15}, "binding of the last atom, against a lone adatom": {"r²SCAN+rVV10": 0.2, "RPBE": 0.05, "PBEsol": 0.23}, "energy per atom over the bulk metal": {"r²SCAN+rVV10": -0.13, "RPBE": -0.32, "PBEsol": -0.18}, "binding per atom, against free atoms": {"r²SCAN+rVV10": 3.3, "RPBE": 2.33, "PBEsol": 3.26}, "binding against two clusters, of 4 and 2 atoms": {"r²SCAN+rVV10": 0.29, "RPBE": 0.05, "PBEsol": 0.36}, "binding against two clusters, of 3 and 3 atoms": {"r²SCAN+rVV10": 0.32, "RPBE": 0.09, "PBEsol": 0.38}}, "agreement_on_the_sign": {"heaped less flat, for the whole cluster (positive if flat is lower)": "all 3 methods agree", "binding per atom, against lone adatoms": "too close to tell, as a value is within 0.04 eV of zero"}, "structures_in_r²SCAN+rVV10": {"surface_cell_ang": [[10.95, -7.74], [7.3, 10.33]], "flat": {"shape": "planar", "raised_atoms": 0, "distances_between_neighbours_ang": [2.85, 2.85, 2.86, 2.86, 2.93, 2.93, 2.97, 3.04, 3.04], "each_atom's_nearest_in_the_slab_ang": ["W 2.74, W 2.82, W 3.01", "W 2.70, W 2.81, W 3.09", "W 2.70, W 2.81, W 3.06", "W 2.74, W 2.82, W 2.99", "W 2.71, W 2.84", "W 2.80, W 2.87, W 3.21"], "heights_over_the_clean_slab's_highest_atom_but_H_ang": [2.26, 2.24, 2.24, 2.27, 2.25, 2.34], "largest_move_of_a_slab_atom_but_H_ang": 0.08, "bader_charge_e": -1.14, "atoms'_Hirshfeld_moments_muB": [0.0, 0.0, 0.0, 0.0, 0.0, 0.0], "moment_of_the_cell_muB": 0.0, "work_function_eV": 4.29, "binding_within_the_cluster_lifted_off_and_frozen_eV": 8.34, "binding_of_that_frozen_cluster_to_the_slab_eV": 11.46, "distance_to_its_periodic_image_ang": 8.4, "atoms_from_its_middle_ang": ["Ag 1.45 -2.24 0.00", "Ag 3.10 0.32 -0.03", "Ag -0.73 3.03 -0.03", "Ag -2.60 0.62 0.00", "Ag -1.47 -2.08 -0.01", "Ag 0.25 0.35 0.07"], "nearest_slab_atoms_ang": ["W 2.15 -0.87 -2.26", "W -1.50 1.71 -2.26", "W -0.60 -0.89 -2.29", "W 4.00 1.74 -2.27", "W 0.34 4.33 -2.27", "W 0.30 -3.50 -2.24", "W -3.36 -0.91 -2.24", "W -2.44 -3.49 -2.28", "W 1.27 1.76 -2.22", "W -4.25 1.70 -2.24", "W 3.05 -3.46 -2.24", "W -2.42 4.30 -2.24", "W 4.89 -0.87 -2.24"]}, "heaped": {"shape": "three-dimensional", "raised_atoms": 1, "distances_between_neighbours_ang": [2.67, 2.72, 2.78, 2.83, 2.84, 2.91, 2.92, 2.98, 3.03, 3.15], "each_atom's_nearest_in_the_slab_ang": ["W 2.76, W 2.79, W 3.12", "W 2.78, W 2.80, W 2.96", "W 2.77, W 2.81, W 3.02", "W 4.42", "W 2.76, W 2.83, W 3.06", "W 2.71, W 2.81"], "heights_over_the_clean_slab's_highest_atom_but_H_ang": [2.26, 2.29, 2.28, 4.36, 2.3, 2.26], "largest_move_of_a_slab_atom_but_H_ang": 0.06, "bader_charge_e": -0.96, "atoms'_Hirshfeld_moments_muB": [0.0, 0.0, 0.0, 0.0, 0.0, 0.0], "moment_of_the_cell_muB": 0.0, "work_function_eV": 4.32, "binding_within_the_cluster_lifted_off_and_frozen_eV": 8.15, "binding_of_that_frozen_cluster_to_the_slab_eV": 10.79, "distance_to_its_periodic_image_ang": 8.3, "atoms_from_its_middle_ang": ["Ag -0.86 -1.97 -0.36", "Ag 2.04 -2.14 -0.33", "Ag 1.08 0.52 -0.35", "Ag -0.37 -0.31 1.74", "Ag -1.89 0.77 -0.33", "Ag 0.00 3.14 -0.36"], "nearest_slab_atoms_ang": ["W -0.91 1.94 -2.62", "W 0.00 -0.68 -2.65", "W 1.86 1.96 -2.58", "W 0.89 -3.28 -2.59", "W -1.85 -3.28 -2.62", "W 2.76 -0.63 -2.58", "W 0.93 4.53 -2.62", "W -2.76 -0.70 -2.59", "W 3.64 -3.24 -2.57", "W -3.64 1.90 -2.57", "W -1.82 4.51 -2.59"]}}, "lone_adatom": {"binding_against_the_free_atom_eV": {"r²SCAN+rVV10": 3.17, "RPBE": 2.31, "PBEsol": 3.11}, "in_r²SCAN+rVV10": {"each_atom's_nearest_in_the_slab_ang": ["W 2.72, W 2.72, W 3.10, W 3.10"], "heights_over_the_clean_slab's_highest_atom_but_H_ang": [2.19], "largest_move_of_a_slab_atom_but_H_ang": 0.04, "bader_charge_e": -0.19, "atoms'_Hirshfeld_moments_muB": [0.0], "moment_of_the_cell_muB": 0.0, "work_function_eV": 4.72}}, "free_atom's_unpaired_electrons": {"r²SCAN+rVV10": 1.0, "RPBE": 1.0, "PBEsol": 1.0}, "bulk_metal_cohesive_energy_eV": {"r²SCAN+rVV10": 3.17, "RPBE": 2.02, "PBEsol": 3.09}, "clean_slab_in_r²SCAN+rVV10": {"work_function_eV": 4.98}, "other_runs": "Those of the lone adatom, the clean slab and the other references are in this pair's record of two atoms, and each smaller cluster's in its own.", "run_times": ["search for a cluster's structures on the learned potential PET-MAD-S v1.6.0 (102 atoms): 419 s on 8 vCPUs (AMD EPYC).", "search for a cluster's structures on the learned potential PET-OMat-S v1.0.0 (102 atoms): 306 s on 8 vCPUs (AMD EPYC).", "r²SCAN+rVV10 points of a first look at a cluster (first steps chosen on PET-MAD-S v1.6.0, corrected to them), in the DFT code, 9 runs (102 atoms): 140 to 188 s each on 8 vCPUs (AMD EPYC).", "r²SCAN+rVV10 points of a first look at a cluster (first steps chosen on PET-OMat-S v1.0.0, corrected to them), in the DFT code, 12 runs (102 atoms): 133 to 193 s each on 8 vCPUs (AMD EPYC).", "r²SCAN+rVV10 points that relax a cluster, with the search for lower states (first steps chosen on PET-OMat-S v1.0.0, corrected to them), in the DFT code, 3 runs (102 atoms): 440 to 479 s each on 32 vCPUs (AMD EPYC).", "r²SCAN+rVV10 points that relax a cluster, with the search for lower states (first steps chosen on PET-MAD-S v1.6.0, corrected to them), in the DFT code (102 atoms): 482 s on 32 vCPUs (AMD EPYC).", "RPBE points that relax a cluster, with the search for lower states (first steps chosen on PET-OMat-S v1.0.0, corrected to them), in the DFT code (102 atoms): 214 s on 32 vCPUs (AMD EPYC).", "PBEsol points that relax a cluster, with the search for lower states (first steps chosen on PET-OMat-S v1.0.0, corrected to them), in the DFT code (102 atoms): 157 s on 32 vCPUs (AMD EPYC).", "r²SCAN+rVV10 single points of a cluster lifted off its slab, with the search for lower states, in the DFT code, 2 runs (6 atoms): 51 to 59 s each on 8 vCPUs (AMD EPYC).", "RPBE points that relax a cluster, with the search for lower states (first steps chosen on PET-MAD-S v1.6.0, corrected to them), in the DFT code (102 atoms): 230 s on 32 vCPUs (AMD EPYC).", "PBEsol points that relax a cluster, with the search for lower states (first steps chosen on PET-MAD-S v1.6.0, corrected to them), in the DFT code (102 atoms): 167 s on 32 vCPUs (AMD EPYC)."]}